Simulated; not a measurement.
{"series": "Guests on Ga's site in GaAlAs2 (P-4m2)", "what_changes": "the guest", "about": "These values are gathered from the members' own records, and the series may have further members that aren't given here. A pair of members is compared in the methods that have both. The methods disagree on it if two put it in opposite orders, each by more than any stated margin, and it's otherwise too close to tell if one is within that margin. Signs are counted likewise. A percentage is null where the mean size is within the margin. Agreement between methods doesn't show that they're right.", "quantities": [{"quantity": "the donor level, at which it stops being positive, in eV below the conduction-band bottom", "methods_and_checks": ["Each member is one guest atom in a supercell at one k-point, corrected for the cell's size, and usually by a larger cell in r²SCAN, which in narrow gaps has four. With VASP its structures were searched for in PBEsol and relaxed in r²SCAN, with rVV10 where that is named. The hybrids HSE06 and DD-RSH-CAM, in our DFT code, start mainly from those and from each other's, and r²SCAN's levels are set against HSE06's band edges, so the three aren't independent. Spin–orbit coupling is left out. Where an element has several sites, members may be on different ones. A value that isn't settled is left out, and the members' own records have further doubts. On 104 measured levels r²SCAN was 14% of the gap off on average, which passed our mark. It missed on 3d metals on a site and in Ge. On 105 measured levels HSE06 was 13% of the gap off on average, which passed our mark. It missed on 3d metals on a site, on interstitials and in Ge. On 98 measured levels DD-RSH-CAM was 16% of the gap off on average, which passed our mark. It missed on 3d metals on a site, on interstitials, in Ge, on single acceptors, on interstitial hydrogen and on 3d metals. The tests of the method as it's run here weren't blind: the calculation, and our rules for which values count, were refined after results on those cases had been seen, though nothing was fitted to them. In earlier blind tests against measurement, all three passed our mark on hydrogen and missed it on single donors, and r²SCAN passed it on 3d metals and missed it on single acceptors. A level in the gap is never negative, so the tally of signs says nothing here."], "members": [{"member": "Li", "note": "None is counted, though there may be one, in each method."}, {"member": "Be", "note": "None was found in each method."}, {"member": "B", "note": "None was found in each method."}, {"member": "C", "r²SCAN": 0.72, "HSE06": 0.57, "DD-RSH-CAM": 0.75}, {"member": "Na", "note": "None was found in each method."}, {"member": "Mg", "note": "None was found in each method."}, {"member": "Si", "note": "A hydrogen-like model gives it in r²SCAN. A spread carrier makes it less sure in HSE06 and DD-RSH-CAM.", "r²SCAN": 0.02, "HSE06": 0.1, "DD-RSH-CAM": 0.24}, {"member": "P", "r²SCAN": 0.73, "HSE06": 0.78, "DD-RSH-CAM": 0.87}, {"member": "K", "note": "It was also given starting structures that our other runs suggested, which other members may have lacked.", "r²SCAN": 1.82, "HSE06": 1.73, "DD-RSH-CAM": 1.86}, {"member": "Sc", "note": "None was found in each method."}, {"member": "Ti", "r²SCAN": 1.1, "HSE06": 1.39, "DD-RSH-CAM": 1.69}, {"member": "V", "note": "None was found in each method."}, {"member": "Cr", "note": "It isn't settled in DD-RSH-CAM.", "r²SCAN": 1.41, "HSE06": 1.66}, {"member": "Mn", "note": "None was found in HSE06 and DD-RSH-CAM. None is counted, though there may be one, in r²SCAN."}, {"member": "Fe", "note": "None was found in each method."}, {"member": "Co", "note": "None was found in HSE06 and DD-RSH-CAM. None is counted, though there may be one, in r²SCAN."}, {"member": "Ni", "note": "None was found in each method."}, {"member": "Cu", "note": "None was found in each method."}, {"member": "Zn", "note": "None was found in each method."}, {"member": "Ge", "note": "It isn't settled in r²SCAN. It has no larger supercell.", "HSE06": 0.18, "DD-RSH-CAM": 0.27}, {"member": "Sr", "note": "A spread carrier makes it less sure in HSE06 and DD-RSH-CAM. None is counted, though there may be one, in r²SCAN.", "HSE06": 1.71, "DD-RSH-CAM": 1.84}, {"member": "Y", "note": "None was found in each method."}, {"member": "Zr", "r²SCAN": 0.61, "HSE06": 0.64, "DD-RSH-CAM": 0.74}, {"member": "Nb", "r²SCAN": 1.28, "HSE06": 1.34, "DD-RSH-CAM": 1.51}, {"member": "Mo", "r²SCAN": 0.78, "HSE06": 0.85, "DD-RSH-CAM": 1.02}, {"member": "Ru", "r²SCAN": 0.97, "HSE06": 1.07, "DD-RSH-CAM": 1.23}, {"member": "Rh", "r²SCAN": 1.29, "HSE06": 1.4, "DD-RSH-CAM": 1.59}, {"member": "Pd", "r²SCAN": 1.48, "HSE06": 1.6, "DD-RSH-CAM": 1.72}, {"member": "Ag", "note": "None is counted, though there may be one, in r²SCAN.", "HSE06": 1.83, "DD-RSH-CAM": 1.92}, {"member": "Cd", "note": "None was found in each method."}, {"member": "In", "note": "None was found in each method."}, {"member": "Sn", "note": "A hydrogen-like model gives it in HSE06. It isn't settled in r²SCAN. It has no larger supercell.", "HSE06": 0.02, "DD-RSH-CAM": 0.1}, {"member": "Sb", "r²SCAN": 0.69, "HSE06": 0.64, "DD-RSH-CAM": 0.76}, {"member": "Ba", "note": "None was found in r²SCAN. None is counted, though there may be one, in HSE06.", "DD-RSH-CAM": 1.72}, {"member": "Ce", "note": "None was found in HSE06 and DD-RSH-CAM.", "r²SCAN": 1.7}, {"member": "Gd", "note": "None was found in each method. Its 4f electrons are held in the core."}, {"member": "Er", "note": "None was found in each method. Its 4f electrons are held in the core."}, {"member": "Hf", "r²SCAN": 0.4, "HSE06": 0.39, "DD-RSH-CAM": 0.5}, {"member": "Ta", "r²SCAN": 1.0, "HSE06": 1.02, "DD-RSH-CAM": 1.19}, {"member": "W", "r²SCAN": 0.71, "HSE06": 0.72, "DD-RSH-CAM": 0.8}, {"member": "Re", "r²SCAN": 1.23, "HSE06": 1.29, "DD-RSH-CAM": 1.43}, {"member": "Ir", "r²SCAN": 1.16, "HSE06": 1.22, "DD-RSH-CAM": 1.36}, {"member": "Pt", "r²SCAN": 1.4, "HSE06": 1.51, "DD-RSH-CAM": 1.63}, {"member": "Au", "note": "None was found in r²SCAN.", "HSE06": 1.59, "DD-RSH-CAM": 1.68}, {"member": "Pb", "r²SCAN": 0.58, "HSE06": 0.48, "DD-RSH-CAM": 0.56}, {"member": "Bi", "r²SCAN": 1.03, "HSE06": 0.98, "DD-RSH-CAM": 1.06}], "agreement": {"margin": 0.05, "all methods": {"on_each_member's_sign": {"agree": 24, "disagree": 0, "too_close_to_tell": 2}, "on_each_pair's_order": {"agree": 290, "disagree": 8, "too_close_to_tell": 22}}, "DD-RSH-CAM against HSE06": {"on_each_member's_sign": {"agree": 24, "disagree": 0, "too_close_to_tell": 1}, "on_each_pair's_order": {"agree": 281, "disagree": 1, "too_close_to_tell": 18}, "mean_difference": 0.131, "mean_absolute_difference_as_percent_of_the_mean_size": 13.1, "mean_absolute_difference_in_changes_between_members_as_percent_of_their_mean_size": 8.3}, "r²SCAN against HSE06": {"on_each_member's_sign": {"agree": 20, "disagree": 0, "too_close_to_tell": 1}, "on_each_pair's_order": {"agree": 189, "disagree": 5, "too_close_to_tell": 16}, "mean_difference": -0.0462, "mean_absolute_difference_as_percent_of_the_mean_size": 8.7, "mean_absolute_difference_in_changes_between_members_as_percent_of_their_mean_size": 21.9}}}, {"quantity": "the acceptor level, at which it turns negative, in eV above the valence-band top", "methods_and_checks": ["Each member is one guest atom in a supercell at one k-point, corrected for the cell's size, and usually by a larger cell in r²SCAN, which in narrow gaps has four. With VASP its structures were searched for in PBEsol and relaxed in r²SCAN, with rVV10 where that is named. The hybrids HSE06 and DD-RSH-CAM, in our DFT code, start mainly from those and from each other's, and r²SCAN's levels are set against HSE06's band edges, so the three aren't independent. Spin–orbit coupling is left out. Where an element has several sites, members may be on different ones. A value that isn't settled is left out, and the members' own records have further doubts. On 104 measured levels r²SCAN was 14% of the gap off on average, which passed our mark. It missed on 3d metals on a site and in Ge. On 105 measured levels HSE06 was 13% of the gap off on average, which passed our mark. It missed on 3d metals on a site, on interstitials and in Ge. On 98 measured levels DD-RSH-CAM was 16% of the gap off on average, which passed our mark. It missed on 3d metals on a site, on interstitials, in Ge, on single acceptors, on interstitial hydrogen and on 3d metals. The tests of the method as it's run here weren't blind: the calculation, and our rules for which values count, were refined after results on those cases had been seen, though nothing was fitted to them. In earlier blind tests against measurement, all three passed our mark on hydrogen and missed it on single donors, and r²SCAN passed it on 3d metals and missed it on single acceptors. A level in the gap is never negative, so the tally of signs says nothing here."], "members": [{"member": "Li", "note": "A spread carrier makes it less sure in HSE06 and DD-RSH-CAM. It isn't settled in r²SCAN.", "HSE06": 0.25, "DD-RSH-CAM": 0.33}, {"member": "Be", "note": "A hydrogen-like model gives it in each method.", "r²SCAN": 0.04, "HSE06": 0.04, "DD-RSH-CAM": 0.04}, {"member": "B", "note": "None was found in each method."}, {"member": "C", "r²SCAN": 1.52, "HSE06": 1.54, "DD-RSH-CAM": 1.66}, {"member": "Na", "note": "It is probably shallower than is given in r²SCAN. A spread carrier makes it less sure in HSE06 and DD-RSH-CAM.", "r²SCAN": 0.13, "HSE06": 0.3, "DD-RSH-CAM": 0.37}, {"member": "Mg", "note": "A hydrogen-like model gives it in each method.", "r²SCAN": 0.04, "HSE06": 0.04, "DD-RSH-CAM": 0.04}, {"member": "Si", "note": "None was found in each method."}, {"member": "P", "r²SCAN": 1.62, "HSE06": 1.72, "DD-RSH-CAM": 1.78}, {"member": "K", "note": "It was also given starting structures that our other runs suggested, which other members may have lacked.", "r²SCAN": 0.68, "HSE06": 0.71, "DD-RSH-CAM": 0.76}, {"member": "Sc", "note": "None was found in each method."}, {"member": "Ti", "r²SCAN": 1.5, "HSE06": 1.44, "DD-RSH-CAM": 1.4}, {"member": "V", "r²SCAN": 1.57, "HSE06": 1.42, "DD-RSH-CAM": 1.3}, {"member": "Cr", "r²SCAN": 1.0, "HSE06": 0.8, "DD-RSH-CAM": 0.62}, {"member": "Mn", "note": "A spread carrier makes it less sure in HSE06 and DD-RSH-CAM.", "r²SCAN": 0.28, "HSE06": 0.28, "DD-RSH-CAM": 0.3}, {"member": "Fe", "r²SCAN": 0.92, "HSE06": 0.56, "DD-RSH-CAM": 0.58}, {"member": "Co", "note": "A spread carrier makes it less sure in HSE06 and DD-RSH-CAM.", "r²SCAN": 0.22, "HSE06": 0.21, "DD-RSH-CAM": 0.23}, {"member": "Ni", "note": "A spread carrier makes it less sure in DD-RSH-CAM.", "r²SCAN": 0.67, "HSE06": 0.34, "DD-RSH-CAM": 0.29}, {"member": "Cu", "note": "A spread carrier makes it less sure in HSE06 and DD-RSH-CAM.", "r²SCAN": 0.26, "HSE06": 0.34, "DD-RSH-CAM": 0.3}, {"member": "Zn", "note": "A hydrogen-like model gives it in r²SCAN. A spread carrier makes it less sure in HSE06 and DD-RSH-CAM.", "r²SCAN": 0.04, "HSE06": 0.21, "DD-RSH-CAM": 0.29}, {"member": "Ge", "note": "None is counted, though there may be one, in r²SCAN and HSE06. It has no larger supercell.", "DD-RSH-CAM": 1.92}, {"member": "Sr", "note": "It rests on a trapped carrier's orbital in r²SCAN. A spread carrier makes it less sure in HSE06 and DD-RSH-CAM.", "r²SCAN": 0.53, "HSE06": 0.5, "DD-RSH-CAM": 0.6}, {"member": "Y", "note": "None was found in each method."}, {"member": "Zr", "note": "None was found in r²SCAN and HSE06.", "DD-RSH-CAM": 2.0}, {"member": "Nb", "note": "None was found in r²SCAN and HSE06.", "DD-RSH-CAM": 2.0}, {"member": "Mo", "r²SCAN": 1.64, "HSE06": 1.51, "DD-RSH-CAM": 1.54}, {"member": "Ru", "r²SCAN": 1.32, "HSE06": 1.24, "DD-RSH-CAM": 1.22}, {"member": "Rh", "r²SCAN": 0.93, "HSE06": 0.81, "DD-RSH-CAM": 0.75}, {"member": "Pd", "r²SCAN": 0.77, "HSE06": 0.67, "DD-RSH-CAM": 0.69}, {"member": "Ag", "r²SCAN": 0.33, "HSE06": 0.45, "DD-RSH-CAM": 0.52}, {"member": "Cd", "note": "A hydrogen-like model gives it in r²SCAN. A spread carrier makes it less sure in HSE06 and DD-RSH-CAM.", "r²SCAN": 0.04, "HSE06": 0.28, "DD-RSH-CAM": 0.37}, {"member": "In", "note": "None was found in each method."}, {"member": "Sn", "note": "None is counted, though there may be one, in r²SCAN and HSE06. It has no larger supercell.", "DD-RSH-CAM": 2.0}, {"member": "Sb", "note": "None was found in r²SCAN and HSE06.", "DD-RSH-CAM": 1.99}, {"member": "Ba", "r²SCAN": 0.73, "HSE06": 0.66, "DD-RSH-CAM": 0.77}, {"member": "Ce", "note": "None was found in each method."}, {"member": "Gd", "note": "None was found in each method. Its 4f electrons are held in the core."}, {"member": "Er", "note": "None was found in each method. Its 4f electrons are held in the core."}, {"member": "Hf", "note": "None was found in each method."}, {"member": "Ta", "note": "None was found in each method."}, {"member": "W", "r²SCAN": 1.73, "HSE06": 1.75, "DD-RSH-CAM": 1.78}, {"member": "Re", "r²SCAN": 1.76, "HSE06": 1.76, "DD-RSH-CAM": 1.8}, {"member": "Ir", "r²SCAN": 1.07, "HSE06": 1.0, "DD-RSH-CAM": 1.02}, {"member": "Pt", "r²SCAN": 0.88, "HSE06": 0.82, "DD-RSH-CAM": 0.86}, {"member": "Au", "r²SCAN": 0.61, "HSE06": 0.54, "DD-RSH-CAM": 0.58}, {"member": "Pb", "r²SCAN": 1.65, "HSE06": 1.68, "DD-RSH-CAM": 1.74}, {"member": "Bi", "note": "None was found in each method."}], "agreement": {"margin": 0.05, "all methods": {"on_each_member's_sign": {"agree": 26, "disagree": 0, "too_close_to_tell": 4}, "on_each_pair's_order": {"agree": 365, "disagree": 23, "too_close_to_tell": 47}}, "HSE06 against DD-RSH-CAM": {"on_each_member's_sign": {"agree": 28, "disagree": 0, "too_close_to_tell": 2}, "on_each_pair's_order": {"agree": 388, "disagree": 5, "too_close_to_tell": 42}, "mean_difference": -0.022, "mean_absolute_difference_as_percent_of_the_mean_size": 6.8, "mean_absolute_difference_in_changes_between_members_as_percent_of_their_mean_size": 11.2}, "r²SCAN against DD-RSH-CAM": {"on_each_member's_sign": {"agree": 25, "disagree": 0, "too_close_to_tell": 4}, "on_each_pair's_order": {"agree": 344, "disagree": 23, "too_close_to_tell": 39}, "mean_difference": 0.00966, "mean_absolute_difference_as_percent_of_the_mean_size": 15.6, "mean_absolute_difference_in_changes_between_members_as_percent_of_their_mean_size": 30.7}}}, {"quantity": "formation energy from the elements at 0 K, with the Fermi level in mid-gap, in eV", "methods_and_checks": ["The guest comes from its element at 0 K, and any atom that it replaces returns to its own, so no compound limits their chemical potentials. The Fermi level is in the middle of HSE06's gap, and each method has its own lowest charge there. The elements have r²SCAN's structures and magnetic orders in each method, but for weak moments and moves worth under 0.05 eV, and any change that r²SCAN found in a larger supercell is added in each. Unless it's noted otherwise, the r²SCAN and rev-vdW-DF2 values are VASP's, shifted by our DFT code's difference from it on single points in r²SCAN. The HSE06 value comes from the same code and supercells as its levels, with no dispersion forces. The rev-vdW-DF2 value comes from single points in VASP on r²SCAN's structures and spins, at each charge within 0.5 eV of the lowest in r²SCAN. HSE06's and rev-vdW-DF2's formation energies haven't been checked against measurements."], "members": [{"member": "Li", "r²SCAN": 0.77, "HSE06": 0.94, "rev-vdW-DF2": 0.6}, {"member": "Be", "r²SCAN": 0.4, "HSE06": 0.42, "rev-vdW-DF2": 0.14}, {"member": "B", "r²SCAN": 1.8, "HSE06": 1.78, "rev-vdW-DF2": 1.41}, {"member": "C", "r²SCAN": 5.03, "HSE06": 5.01, "rev-vdW-DF2": 4.32}, {"member": "Na", "r²SCAN": 1.89, "HSE06": 2.19, "rev-vdW-DF2": 1.93}, {"member": "Mg", "r²SCAN": -0.13, "HSE06": 0.04, "rev-vdW-DF2": -0.08}, {"member": "Si", "r²SCAN": 1.04, "HSE06": 1.01, "rev-vdW-DF2": 0.87}, {"member": "P", "r²SCAN": 2.72, "HSE06": 2.75, "rev-vdW-DF2": 2.34}, {"member": "K", "note": "The charge in mid-gap is −1 in r²SCAN, −2 in HSE06, −1 in rev-vdW-DF2. It was also given starting structures that our other runs suggested, which other members may have lacked.", "r²SCAN": 3.09, "HSE06": 3.47, "rev-vdW-DF2": 2.84}, {"member": "Sc", "note": "HSE06's value rests on elemental Sc, and a hybrid is poorly suited to a metal with partly filled d bands.", "r²SCAN": -0.79, "HSE06": -0.71, "rev-vdW-DF2": -0.55}, {"member": "Ti", "note": "HSE06's value rests on elemental Ti, and a hybrid is poorly suited to a metal with partly filled d bands.", "r²SCAN": 0.43, "HSE06": 0.29, "rev-vdW-DF2": 0.69}, {"member": "V", "note": "HSE06's value rests on elemental V, and a hybrid is poorly suited to a metal with partly filled d bands.", "r²SCAN": 0.79, "HSE06": 0.3, "rev-vdW-DF2": 1.31}, {"member": "Cr", "note": "The charge in mid-gap is 0 in r²SCAN, −1 in HSE06, 0 in rev-vdW-DF2. HSE06's value rests on elemental Cr, and a hybrid is poorly suited to a magnetic metal.", "r²SCAN": 1.58, "HSE06": 1.41, "rev-vdW-DF2": 1.84}, {"member": "Mn", "note": "HSE06's value rests on elemental Mn, and a hybrid is poorly suited to a magnetic metal.", "r²SCAN": 0.44, "HSE06": -0.06, "rev-vdW-DF2": 1.12}, {"member": "Fe", "note": "HSE06's value rests on elemental Fe, and a hybrid is poorly suited to a magnetic metal.", "r²SCAN": 1.62, "HSE06": 0.97, "rev-vdW-DF2": 1.81}, {"member": "Co", "note": "HSE06's value rests on elemental Co, and a hybrid is poorly suited to a magnetic metal.", "r²SCAN": 1.39, "HSE06": 0.65, "rev-vdW-DF2": 1.68}, {"member": "Ni", "note": "HSE06's value rests on elemental Ni, and a hybrid is poorly suited to a magnetic metal.", "r²SCAN": 1.62, "HSE06": 1.16, "rev-vdW-DF2": 1.64}, {"member": "Cu", "r²SCAN": 1.85, "HSE06": 1.8, "rev-vdW-DF2": 1.58}, {"member": "Zn", "r²SCAN": 0.34, "HSE06": 0.38, "rev-vdW-DF2": 0.3}, {"member": "Ge", "note": "It has no larger supercell.", "r²SCAN": 1.19, "HSE06": 1.15, "rev-vdW-DF2": 1.0}, {"member": "Sr", "r²SCAN": 0.74, "HSE06": 0.96, "rev-vdW-DF2": 0.81}, {"member": "Y", "note": "HSE06's value rests on elemental Y, and a hybrid is poorly suited to a metal with partly filled d bands.", "r²SCAN": -0.6, "HSE06": -0.5, "rev-vdW-DF2": -0.28}, {"member": "Zr", "note": "HSE06's value rests on elemental Zr, and a hybrid is poorly suited to a metal with partly filled d bands.", "r²SCAN": 0.43, "HSE06": 0.59, "rev-vdW-DF2": 0.71}, {"member": "Nb", "note": "HSE06's value rests on elemental Nb, and a hybrid is poorly suited to a metal with partly filled d bands.", "r²SCAN": 1.73, "HSE06": 1.77, "rev-vdW-DF2": 2.18}, {"member": "Mo", "note": "The charge in mid-gap is +1 in r²SCAN, +1 in HSE06, 0 in rev-vdW-DF2. HSE06's value rests on elemental Mo, and a hybrid is poorly suited to a metal with partly filled d bands.", "r²SCAN": 2.71, "HSE06": 2.84, "rev-vdW-DF2": 3.0}, {"member": "Ru", "note": "The charge in mid-gap is 0 in r²SCAN, 0 in HSE06, +1 in rev-vdW-DF2. HSE06's value rests on elemental Ru, and a hybrid is poorly suited to a metal with partly filled d bands.", "r²SCAN": 2.53, "HSE06": 2.3, "rev-vdW-DF2": 2.52}, {"member": "Rh", "note": "The charge in mid-gap is 0 in r²SCAN, −1 in HSE06, 0 in rev-vdW-DF2. HSE06's value rests on elemental Rh, and a hybrid is poorly suited to a metal with partly filled d bands.", "r²SCAN": 2.11, "HSE06": 1.76, "rev-vdW-DF2": 2.06}, {"member": "Pd", "note": "HSE06's value rests on elemental Pd, and a hybrid is poorly suited to a metal with partly filled d bands.", "r²SCAN": 2.16, "HSE06": 1.96, "rev-vdW-DF2": 1.99}, {"member": "Ag", "note": "The charge in mid-gap is −2 in r²SCAN, −2 in HSE06, −1 in rev-vdW-DF2.", "r²SCAN": 2.33, "HSE06": 2.36, "rev-vdW-DF2": 2.16}, {"member": "Cd", "r²SCAN": 0.79, "HSE06": 0.89, "rev-vdW-DF2": 0.85}, {"member": "In", "r²SCAN": 0.24, "HSE06": 0.34, "rev-vdW-DF2": 0.45}, {"member": "Sn", "note": "It has no larger supercell.", "r²SCAN": 1.03, "HSE06": 1.03, "rev-vdW-DF2": 0.98}, {"member": "Sb", "r²SCAN": 2.47, "HSE06": 2.52, "rev-vdW-DF2": 2.32}, {"member": "Ba", "r²SCAN": 1.35, "HSE06": 1.55, "rev-vdW-DF2": 1.3}, {"member": "Ce", "note": "HSE06's value rests on elemental Ce, and a hybrid is poorly suited to a metal with partly filled d bands.", "r²SCAN": 0.01, "HSE06": -0.71, "rev-vdW-DF2": 0.76}, {"member": "Gd", "note": "The 4f electrons of Gd are held in the core, in the metal too, which may move all these values alike by some tenths of an eV. Its 4f electrons are held in the core.", "r²SCAN": -0.49, "HSE06": -0.36, "rev-vdW-DF2": -0.1}, {"member": "Er", "note": "The 4f electrons of Er are held in the core, in the metal too, which may move all these values alike by some tenths of an eV. Its 4f electrons are held in the core.", "r²SCAN": -0.61, "HSE06": -0.47, "rev-vdW-DF2": -0.23}, {"member": "Hf", "note": "HSE06's value rests on elemental Hf, and a hybrid is poorly suited to a metal with partly filled d bands.", "r²SCAN": 0.54, "HSE06": 0.67, "rev-vdW-DF2": 0.79}, {"member": "Ta", "note": "The charge in mid-gap is 0 in r²SCAN, 0 in HSE06, +1 in rev-vdW-DF2. HSE06's value rests on elemental Ta, and a hybrid is poorly suited to a metal with partly filled d bands.", "r²SCAN": 2.36, "HSE06": 2.44, "rev-vdW-DF2": 2.64}, {"member": "W", "note": "HSE06's value rests on elemental W, and a hybrid is poorly suited to a metal with partly filled d bands.", "r²SCAN": 3.51, "HSE06": 3.7, "rev-vdW-DF2": 3.68}, {"member": "Re", "note": "HSE06's value rests on elemental Re, and a hybrid is poorly suited to a metal with partly filled d bands.", "r²SCAN": 3.45, "HSE06": 3.47, "rev-vdW-DF2": 3.48}, {"member": "Ir", "note": "HSE06's value rests on elemental Ir, and a hybrid is poorly suited to a metal with partly filled d bands.", "r²SCAN": 2.61, "HSE06": 2.52, "rev-vdW-DF2": 2.58}, {"member": "Pt", "note": "The charge in mid-gap is −1 in r²SCAN, −1 in HSE06, 0 in rev-vdW-DF2. HSE06's value rests on elemental Pt, and a hybrid is poorly suited to a metal with partly filled d bands.", "r²SCAN": 2.16, "HSE06": 2.02, "rev-vdW-DF2": 2.01}, {"member": "Au", "r²SCAN": 2.25, "HSE06": 2.32, "rev-vdW-DF2": 2.06}, {"member": "Pb", "r²SCAN": 1.67, "HSE06": 1.75, "rev-vdW-DF2": 1.75}, {"member": "Bi", "r²SCAN": 2.39, "HSE06": 2.51, "rev-vdW-DF2": 2.24}], "agreement": {"margin": 0.1, "all methods": {"on_each_member's_sign": {"agree": 42, "disagree": 1, "too_close_to_tell": 3}, "on_each_pair's_order": {"agree": 875, "disagree": 70, "too_close_to_tell": 90}}, "HSE06 against r²SCAN": {"on_each_member's_sign": {"agree": 43, "disagree": 0, "too_close_to_tell": 3}, "on_each_pair's_order": {"agree": 931, "disagree": 23, "too_close_to_tell": 81}, "mean_difference": -0.0383, "mean_absolute_difference_as_percent_of_the_mean_size": 11.5, "mean_absolute_difference_in_changes_between_members_as_percent_of_their_mean_size": 19.5}, "rev-vdW-DF2 against r²SCAN": {"on_each_member's_sign": {"agree": 43, "disagree": 0, "too_close_to_tell": 3}, "on_each_pair's_order": {"agree": 920, "disagree": 36, "too_close_to_tell": 79}, "mean_difference": 0.0557, "mean_absolute_difference_as_percent_of_the_mean_size": 14.6, "mean_absolute_difference_in_changes_between_members_as_percent_of_their_mean_size": 23.3}}}, {"quantity": "its charge with the Fermi level in mid-gap", "methods_and_checks": ["Each member is one guest atom in a supercell at one k-point, corrected for the cell's size, and usually by a larger cell in r²SCAN, which in narrow gaps has four. With VASP its structures were searched for in PBEsol and relaxed in r²SCAN, with rVV10 where that is named. The hybrids HSE06 and DD-RSH-CAM, in our DFT code, start mainly from those and from each other's, and r²SCAN's levels are set against HSE06's band edges, so the three aren't independent. Spin–orbit coupling is left out. Where an element has several sites, members may be on different ones. A value that isn't settled is left out, and the members' own records have further doubts. On 104 measured levels r²SCAN was 14% of the gap off on average, which passed our mark. It missed on 3d metals on a site and in Ge. On 105 measured levels HSE06 was 13% of the gap off on average, which passed our mark. It missed on 3d metals on a site, on interstitials and in Ge. On 98 measured levels DD-RSH-CAM was 16% of the gap off on average, which passed our mark. It missed on 3d metals on a site, on interstitials, in Ge, on single acceptors, on interstitial hydrogen and on 3d metals. The tests of the method as it's run here weren't blind: the calculation, and our rules for which values count, were refined after results on those cases had been seen, though nothing was fitted to them. In earlier blind tests against measurement, all three passed our mark on hydrogen and missed it on single donors, and r²SCAN passed it on 3d metals and missed it on single acceptors. In the tallies, a charge of 0 or two equal charges count as too close to tell."], "members": [{"member": "Li", "r²SCAN": -2.0, "HSE06": -2.0, "DD-RSH-CAM": -2.0}, {"member": "Be", "r²SCAN": -1.0, "HSE06": -1.0, "DD-RSH-CAM": -1.0}, {"member": "B", "r²SCAN": 0.0, "HSE06": 0.0, "DD-RSH-CAM": 0.0}, {"member": "C", "r²SCAN": 1.0, "HSE06": 1.0, "DD-RSH-CAM": 1.0}, {"member": "Na", "r²SCAN": -2.0, "HSE06": -2.0, "DD-RSH-CAM": -2.0}, {"member": "Mg", "r²SCAN": -1.0, "HSE06": -1.0, "DD-RSH-CAM": -1.0}, {"member": "Si", "r²SCAN": 1.0, "HSE06": 1.0, "DD-RSH-CAM": 1.0}, {"member": "P", "r²SCAN": 1.0, "HSE06": 1.0, "DD-RSH-CAM": 1.0}, {"member": "K", "note": "It was also given starting structures that our other runs suggested, which other members may have lacked.", "r²SCAN": -1.0, "HSE06": -2.0, "DD-RSH-CAM": -1.0}, {"member": "Sc", "r²SCAN": 0.0, "HSE06": 0.0, "DD-RSH-CAM": 0.0}, {"member": "Ti", "r²SCAN": 0.0, "HSE06": 0.0, "DD-RSH-CAM": 0.0}, {"member": "V", "r²SCAN": 0.0, "HSE06": 0.0, "DD-RSH-CAM": 0.0}, {"member": "Cr", "r²SCAN": 0.0, "HSE06": -1.0}, {"member": "Mn", "r²SCAN": -1.0, "HSE06": -1.0, "DD-RSH-CAM": -1.0}, {"member": "Fe", "r²SCAN": -1.0, "HSE06": -1.0, "DD-RSH-CAM": -1.0}, {"member": "Co", "r²SCAN": -1.0, "HSE06": -1.0, "DD-RSH-CAM": -1.0}, {"member": "Ni", "r²SCAN": -1.0, "HSE06": -1.0, "DD-RSH-CAM": -1.0}, {"member": "Cu", "r²SCAN": -2.0, "HSE06": -2.0, "DD-RSH-CAM": -1.0}, {"member": "Zn", "r²SCAN": -1.0, "HSE06": -1.0, "DD-RSH-CAM": -1.0}, {"member": "Ge", "note": "It has no larger supercell.", "r²SCAN": 1.0, "HSE06": 1.0, "DD-RSH-CAM": 1.0}, {"member": "Sr", "r²SCAN": -1.0, "HSE06": -1.0, "DD-RSH-CAM": -1.0}, {"member": "Y", "r²SCAN": 0.0, "HSE06": 0.0, "DD-RSH-CAM": 0.0}, {"member": "Zr", "r²SCAN": 1.0, "HSE06": 1.0, "DD-RSH-CAM": 1.0}, {"member": "Nb", "r²SCAN": 0.0, "HSE06": 0.0, "DD-RSH-CAM": 0.0}, {"member": "Mo", "r²SCAN": 1.0, "HSE06": 1.0, "DD-RSH-CAM": 0.0}, {"member": "Ru", "r²SCAN": 0.0, "HSE06": 0.0, "DD-RSH-CAM": 0.0}, {"member": "Rh", "r²SCAN": 0.0, "HSE06": -1.0, "DD-RSH-CAM": -1.0}, {"member": "Pd", "r²SCAN": -1.0, "HSE06": -1.0, "DD-RSH-CAM": -1.0}, {"member": "Ag", "r²SCAN": -2.0, "HSE06": -2.0, "DD-RSH-CAM": -2.0}, {"member": "Cd", "r²SCAN": -1.0, "HSE06": -1.0, "DD-RSH-CAM": -1.0}, {"member": "In", "r²SCAN": 0.0, "HSE06": 0.0, "DD-RSH-CAM": 0.0}, {"member": "Sn", "note": "It has no larger supercell.", "r²SCAN": 1.0, "HSE06": 1.0, "DD-RSH-CAM": 1.0}, {"member": "Sb", "r²SCAN": 1.0, "HSE06": 1.0, "DD-RSH-CAM": 1.0}, {"member": "Ba", "r²SCAN": -1.0, "HSE06": -1.0, "DD-RSH-CAM": -1.0}, {"member": "Ce", "r²SCAN": 0.0, "HSE06": 0.0, "DD-RSH-CAM": 0.0}, {"member": "Gd", "note": "Its 4f electrons are held in the core.", "r²SCAN": 0.0, "HSE06": 0.0, "DD-RSH-CAM": 0.0}, {"member": "Er", "note": "Its 4f electrons are held in the core.", "r²SCAN": 0.0, "HSE06": 0.0, "DD-RSH-CAM": 0.0}, {"member": "Hf", "r²SCAN": 1.0, "HSE06": 1.0, "DD-RSH-CAM": 1.0}, {"member": "Ta", "r²SCAN": 0.0, "HSE06": 0.0, "DD-RSH-CAM": 0.0}, {"member": "W", "r²SCAN": 1.0, "HSE06": 1.0, "DD-RSH-CAM": 1.0}, {"member": "Re", "r²SCAN": 0.0, "HSE06": 0.0, "DD-RSH-CAM": 0.0}, {"member": "Ir", "r²SCAN": 0.0, "HSE06": 0.0, "DD-RSH-CAM": 0.0}, {"member": "Pt", "r²SCAN": -1.0, "HSE06": -1.0, "DD-RSH-CAM": -1.0}, {"member": "Au", "r²SCAN": -1.0, "HSE06": -1.0, "DD-RSH-CAM": -1.0}, {"member": "Pb", "r²SCAN": 1.0, "HSE06": 1.0, "DD-RSH-CAM": 1.0}, {"member": "Bi", "r²SCAN": 0.0, "HSE06": 0.0, "DD-RSH-CAM": 0.0}], "agreement": {"all methods": {"on_each_member's_sign": {"agree": 28, "disagree": 0, "too_close_to_tell": 18}, "on_each_pair's_order": {"agree": 687, "disagree": 0, "too_close_to_tell": 348}}, "HSE06 against r²SCAN": {"on_each_member's_sign": {"agree": 29, "disagree": 0, "too_close_to_tell": 17}, "on_each_pair's_order": {"agree": 717, "disagree": 0, "too_close_to_tell": 318}, "mean_difference": -0.0652, "mean_absolute_difference_as_percent_of_the_mean_size": 9.1, "mean_absolute_difference_in_changes_between_members_as_percent_of_their_mean_size": 12.2}, "DD-RSH-CAM against r²SCAN": {"on_each_member's_sign": {"agree": 28, "disagree": 0, "too_close_to_tell": 17}, "on_each_pair's_order": {"agree": 674, "disagree": 0, "too_close_to_tell": 316}, "mean_difference": -0.0222, "mean_absolute_difference_as_percent_of_the_mean_size": 9.1, "mean_absolute_difference_in_changes_between_members_as_percent_of_their_mean_size": 12.7}}}, {"quantity": "the distance from the guest to its nearest atom at that charge, in Å", "methods_and_checks": ["It is VASP's, in the first supercell, after a search in PBEsol, and wasn't checked against measurement. Each functional relaxes from the last one's structure, and stops once it's predicted to gain under 8 meV more (16 in r²SCAN, after its first step), so distances may be a few hundredths of an Å off its own minimum, or still the last one's."], "members": [{"member": "Li", "r²SCAN": 2.43}, {"member": "Be", "r²SCAN": 2.28}, {"member": "B", "r²SCAN": 2.17}, {"member": "C", "r²SCAN": 2.1}, {"member": "Na", "r²SCAN": 2.62}, {"member": "Mg", "r²SCAN": 2.54}, {"member": "Si", "r²SCAN": 2.39}, {"member": "P", "r²SCAN": 2.43}, {"member": "K", "note": "It was also given starting structures that our other runs suggested, which other members may have lacked.", "r²SCAN": 2.87}, {"member": "Sc", "r²SCAN": 2.58}, {"member": "Ti", "r²SCAN": 2.51}, {"member": "V", "r²SCAN": 2.47}, {"member": "Cr", "r²SCAN": 2.46}, {"member": "Mn", "r²SCAN": 2.5}, {"member": "Fe", "r²SCAN": 2.43}, {"member": "Co", "r²SCAN": 2.39}, {"member": "Ni", "r²SCAN": 2.35}, {"member": "Cu", "r²SCAN": 2.38}, {"member": "Zn", "r²SCAN": 2.43}, {"member": "Ge", "note": "It has no larger supercell.", "r²SCAN": 2.46}, {"member": "Sr", "r²SCAN": 2.88}, {"member": "Y", "r²SCAN": 2.7}, {"member": "Zr", "r²SCAN": 2.6}, {"member": "Nb", "r²SCAN": 2.55}, {"member": "Mo", "r²SCAN": 2.49}, {"member": "Ru", "r²SCAN": 2.4}, {"member": "Rh", "r²SCAN": 2.41}, {"member": "Pd", "r²SCAN": 2.46}, {"member": "Ag", "r²SCAN": 2.53}, {"member": "Cd", "r²SCAN": 2.6}, {"member": "In", "r²SCAN": 2.6}, {"member": "Sn", "note": "It has no larger supercell.", "r²SCAN": 2.6}, {"member": "Sb", "r²SCAN": 2.67}, {"member": "Ba", "r²SCAN": 2.99}, {"member": "Ce", "r²SCAN": 2.81}, {"member": "Gd", "note": "Its 4f electrons are held in the core.", "r²SCAN": 2.72}, {"member": "Er", "note": "Its 4f electrons are held in the core.", "r²SCAN": 2.68}, {"member": "Hf", "r²SCAN": 2.56}, {"member": "Ta", "r²SCAN": 2.54}, {"member": "W", "r²SCAN": 2.47}, {"member": "Re", "r²SCAN": 2.41}, {"member": "Ir", "r²SCAN": 2.41}, {"member": "Pt", "r²SCAN": 2.45}, {"member": "Au", "r²SCAN": 2.51}, {"member": "Pb", "r²SCAN": 2.68}, {"member": "Bi", "r²SCAN": 2.78}]}]}